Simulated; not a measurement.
{"series": "Y at the grain boundaries of Cu (fcc)", "what_changes": "the boundary", "about": "These values are gathered from the members' own records, and the series may have further members that aren't given here. A pair of members is compared in the methods that have both. The methods disagree on it if two put it in opposite orders, each by more than any stated margin, and it's otherwise too close to tell if one is within that margin. Signs are counted likewise. A percentage is null where the mean size is within the margin. Agreement between methods doesn't show that they're right.", "quantities": [{"quantity": "segregation energy, in eV: the guest's lowest form at the boundary less its lowest in the bulk, so negative where it's bound", "methods_and_checks": ["r²SCAN relaxations, from a learned potential's search, with the other methods as single points on those structures, scaled to their own lattices. They're at 0 K, with one guest in a small periodic cell. In our tests on 14 cases in metals, twice the area moved the lowest segregation energy by 0.04 eV on average (6% of the mean size, and at most 0.20 eV), and the change in the work of separation by 0.05 eV on average (5% of the mean size, and at most 0.39 eV). Harder searches on other potentials found a form over 0.05 eV lower, in the bulk or at the boundary, in none of 40 random cases, and on the faces in 1 of 40. This sort missed its lab check, of segregation energies in metals. Differences between guests' enthalpies in one metal were off by 0.43 eV, or 139% of their measured size. The median of three of our higher-energy boundaries stood for a polycrystal. Ours is the lowest site's energy at 0 K, while a measurement is made hot, and averages over many sites."], "members": [{"member": "Σ3 (111)[1-10] symmetric tilt boundary", "r²SCAN": 0.09, "PBEsol": 0.09, "RPBE": 0.07}, {"member": "Σ11 (113)[1-10] symmetric tilt boundary", "r²SCAN": -0.63, "PBEsol": -0.63, "RPBE": -0.54}, {"member": "Σ5 (001) twist boundary", "r²SCAN": -1.32, "PBEsol": -1.3, "RPBE": -1.14}, {"member": "Σ13 (320)[001] symmetric tilt boundary", "r²SCAN": -1.82, "PBEsol": -1.79, "RPBE": -1.56}, {"member": "Σ9 (221)[1-10] symmetric tilt boundary", "r²SCAN": -1.32, "PBEsol": -1.29, "RPBE": -1.13}, {"member": "Σ5 (310)[001] symmetric tilt boundary", "r²SCAN": -2.26, "PBEsol": -2.24, "RPBE": -1.95}], "agreement": {"margin": 0.05, "all methods": {"on_each_member's_sign": {"agree": 6, "disagree": 0}, "on_each_pair's_order": {"agree": 14, "disagree": 0, "too_close_to_tell": 1}}, "PBEsol against r²SCAN": {"on_each_member's_sign": {"agree": 6, "disagree": 0}, "on_each_pair's_order": {"agree": 14, "disagree": 0, "too_close_to_tell": 1}, "mean_difference": 0.0167, "mean_absolute_difference_as_percent_of_the_mean_size": 1.3, "mean_absolute_difference_in_changes_between_members_as_percent_of_their_mean_size": 1.6}, "RPBE against r²SCAN": {"on_each_member's_sign": {"agree": 6, "disagree": 0}, "on_each_pair's_order": {"agree": 14, "disagree": 0, "too_close_to_tell": 1}, "mean_difference": 0.168, "mean_absolute_difference_as_percent_of_the_mean_size": 14.1, "mean_absolute_difference_in_changes_between_members_as_percent_of_their_mean_size": 14.2}}}, {"quantity": "change in the ideal work of separation, in eV for each guest, when the boundary is parted into two free faces, with the guest in its lowest form on or just under either face", "methods_and_checks": ["r²SCAN relaxations, from a learned potential's search, with the other methods as single points on those structures, scaled to their own lattices. They're at 0 K, with one guest in a small periodic cell. In our tests on 14 cases in metals, twice the area moved the lowest segregation energy by 0.04 eV on average (6% of the mean size, and at most 0.20 eV), and the change in the work of separation by 0.05 eV on average (5% of the mean size, and at most 0.39 eV). Harder searches on other potentials found a form over 0.05 eV lower, in the bulk or at the boundary, in none of 40 random cases, and on the faces in 1 of 40. This sort passed its lab check, of the sign of a guest's effect on cohesion in metals. Most of those measurements are loose, and the size of the change is unchecked."], "members": [{"member": "Σ3 (111)[1-10] symmetric tilt boundary", "r²SCAN": -1.84, "PBEsol": -1.75, "RPBE": -1.23}, {"member": "Σ11 (113)[1-10] symmetric tilt boundary", "r²SCAN": -1.32, "PBEsol": -1.26, "RPBE": -0.75}, {"member": "Σ5 (001) twist boundary", "r²SCAN": -0.75, "PBEsol": -0.69, "RPBE": -0.31}, {"member": "Σ13 (320)[001] symmetric tilt boundary", "r²SCAN": -0.41, "PBEsol": -0.37, "RPBE": 0.04}, {"member": "Σ9 (221)[1-10] symmetric tilt boundary", "r²SCAN": -0.64, "PBEsol": -0.59, "RPBE": -0.21}, {"member": "Σ5 (310)[001] symmetric tilt boundary", "r²SCAN": 0.25, "PBEsol": 0.29, "RPBE": 0.58}], "agreement": {"margin": 0.05, "all methods": {"on_each_member's_sign": {"agree": 5, "disagree": 0, "too_close_to_tell": 1}, "on_each_pair's_order": {"agree": 15, "disagree": 0}}, "PBEsol against r²SCAN": {"on_each_member's_sign": {"agree": 6, "disagree": 0}, "on_each_pair's_order": {"agree": 15, "disagree": 0}, "mean_difference": 0.0567, "mean_absolute_difference_as_percent_of_the_mean_size": 6.5, "mean_absolute_difference_in_changes_between_members_as_percent_of_their_mean_size": 2.4}, "RPBE against r²SCAN": {"on_each_member's_sign": {"agree": 5, "disagree": 0, "too_close_to_tell": 1}, "on_each_pair's_order": {"agree": 15, "disagree": 0}, "mean_difference": 0.472, "mean_absolute_difference_as_percent_of_the_mean_size": 54.3, "mean_absolute_difference_in_changes_between_members_as_percent_of_their_mean_size": 13.8}}}]}